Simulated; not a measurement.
{"formula": "ZrTaSn", "space_group": "I4/mmm", "property": "orbital make-up of the electronic states", "method": {"name": "r²SCAN, with Löwdin's projections of the states", "program": "our DFT code", "known_error": "In our tests on 61 crystals, our DFT code and VASP agreed within 0.05 eV on a centre and 1 point on a share nine times in ten, but another choice of orbitals often changes a share by 10 to 60% of itself, and typically moves a centre by 0.1 eV, or by 0.3 for an early metal's d and 0.7 for a metal's p."}, "notes": ["Our DFT code projects the states on free atoms' orbitals, made orthogonal by Löwdin's method, and our own script averages over energy, so counts and shares are approximate.", "A shell's centre is the mean energy of the middle 80% of its filled states, over all its element's atoms, and its marks are the means around their 10% and 90% points. Its count includes its share of the bonds, so a formally empty shell has one too.", "Energies are from the Fermi level, and states are counted down to −17 eV. A shell may have gaps between its marks, so its centre is a mean and needn't be a level. Weight in a distant band can pull a mark far out, and the centre too.", "Densities of states are of both spins, and are converged to about 5%, except beside narrow peaks and in dips. Those at the Fermi level are averaged over about 0.1 eV, so beside a steep edge they take in its tail.", "The rest of the states lies in shells that aren't named, such as most elements' outer s, or in no orbital, as between the atoms. Most metals' empty p shells aren't projected on, so their neighbours' counts and shares take in part of that weight.", "These states are calculated without spin–orbit coupling, which would split Sn 5p and Ta 5d."], "structure": {"cell": {"a": 4.052, "c": 15.465}, "sites": [["Zr", "4e", 0, 0, 0.1713], ["Ta", "4c", 0, 0.5, 0], ["Sn", "4e", 0, 0, 0.3631]], "relaxed_in": "r²SCAN", "starting_structure": "a guess, made by putting other elements into a known structure and scaling its cell"}, "values": {"filled_shells": {"Zr 4d": {"electrons_per_atom": 3.1, "centre_eV": -1.72, "lower_mark_eV": -5.1, "upper_mark_eV": -0.4}, "Ta 5d": {"electrons_per_atom": 4.1, "centre_eV": -1.85, "lower_mark_eV": -4.6, "upper_mark_eV": -0.4}, "Sn 5s": {"electrons_per_atom": 1.3, "centre_eV": -8.14, "lower_mark_eV": -9.2, "upper_mark_eV": -5.4}, "Sn 5p": {"electrons_per_atom": 3.0, "centre_eV": -2.91, "lower_mark_eV": -4.8, "upper_mark_eV": -1.4}}, "states_at_the_fermi_level_per_eV_per_atom": 0.45, "mean_states_per_eV_per_atom_in_ranges_from_the_fermi_level": {"−1.5 to 0 eV": 0.84, "−0.3 to 0 eV": 0.61, "0 to 0.3 eV": 0.36, "0 to 1.5 eV": 0.48}, "shares_at_the_fermi_level_percent": {"Zr 4d": 46, "Ta 5d": 41, "Sn 5p": 8, "the rest": 4}, "states_at_the_fermi_level_per_eV_per_atom_of_its_element": {"Zr 4d": 0.62, "Ta 5d": 0.55, "Sn 5s": 0.003, "Sn 5p": 0.11}}, "ground_state": {"method": "r²SCAN", "program": "our DFT code", "energy_above_hull_meV_per_atom": 23, "magnetic_order": "none"}, "notes_on_the_results": {"notes": ["Within 1.5 eV of the Fermi level the density of states, per eV and atom and averaged over about 0.1 eV, is highest (1.16) at −0.95 eV. It stays above half of that from −1.33 to −0.12 eV. Within 1.5 eV of the Fermi level it is lowest (0.23) at +0.35 eV."]}, "run_times": {"this_property": ["Our DFT code, r²SCAN single point with density of states (6 atoms, 9×9×9 k-mesh, 17×17×17 k-mesh for the density of states): 15 s on 16 vCPUs (AMD EPYC)."]}}